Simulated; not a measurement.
{"title": "Diffusion of H through Re, as an interstitial", "series": ["H in elemental metals, between the sites", "Light impurities in Re, between the sites"], "method": "Plane-wave PAW DFT in VASP 6.6.1, in a neutral periodic cell of the ideal crystal, of fixed size, with no spin–orbit coupling. The supercells have no spin, though PBEsol tested the guest's main structures for a moment. The learned potentials PET-OMat-S 1.0 and PET-MAD-S 1.6 proposed structures and shaped the optimiser's steps, and give none of the values. r²SCAN relaxed them with quicker settings: a coarse 2×2×2 k-mesh, a smearing of 0.2 eV, a cutoff of 400 eV, and softer PAW datasets, some with fewer semicore shells. Those also gave the guest's force constants, by central differences with the host held still. Its final energies are single points at 500 eV, with the recommended or harder datasets, on a 5×5×5 mesh in the coarse mesh's density (Harris's energy), extrapolated from a smearing of 0.1 eV to none. For those each structure was given any symmetry that it had within 0.1 Å, and stretched to those datasets' lattice, which was relaxed at 800 eV. r²SCAN+rVV10, PBEsol and RPBE gave single points at those structures on the coarse mesh, stretched to each one's own lattice (for r²SCAN+rVV10 only to first order, by the pressure), and take r²SCAN's correction for the mesh and its force constants. Each relaxed its own gases and elements.", "search": "Between them the potentials found 4 forms and tried 50 paths. r²SCAN's runs on those that could matter numbered 7 for single points, 1 for relaxations and 2 for searches for saddles. Each new saddle that converged was followed down to its ends. Twenty random cases were searched again, harder and from another seed but with the same potentials. They gave no path that was over 0.02 eV (1%) lower. The guest may push out a host atom that stays near, but the crystal has no other defect. In a real film, grain boundaries are often much faster than the lattice.", "definitions": "A migration barrier is the highest saddle of the lowest path found on which the guest can travel without end in those directions, over its lowest form. Directions are on the conventional cell's three axes. The diffusivity is a lone interstitial's, from harmonic transition-state theory for each hop found, summed over the crystal's network of them. It counts only the guest's own vibrations, and leaves out the host's, tunnelling, recrossing, expansion, melting and changes of phase. The theory fails where a barrier is under a few kT, and an error of 0.1 eV is 0.75 decades at 400 °C. The activation energy and D₀ are those of the tangent to ln D against 1/kT. The permeability is the interstitials' steady flux times a film's thickness, with 1 bar of each named gas on one side and no guest on the other. It assumes a dilute solution, surfaces in equilibrium with the gases, and that no compound of the guest forms, so under a reactive gas it's only a coefficient, to be scaled down to the guest's real activity. A relaxation volume is the defect's swelling of the crystal at a fixed shape: the rise in the cell's pressure times its volume, over the bulk modulus for an even scaling of the perfect crystal. A free crystal's can differ much where the crystal is anisotropic or its atoms shift under pressure, and a small one even in sign. The strain energy is roughly what the even swelling would release, and hasn't been taken off.", "known_errors": "The main method was set against measurements of hydrogen in metals: 7 activation energies were off by 22% on average (0.05 eV, at worst 0.19, and 5 too high), and their changes between hosts by 44%, with the right sign in 11 of the 12 large ones; 6 diffusivities were off by 0.3 decades on average (at worst 0.6, and 4 too high). That missed our marks for the activation energies. Any other quantity here is unchecked. In tests, a still finer mesh moved barriers by up to 0.04 eV (3%) in eight cases, harder datasets at 600 eV by up to 0.01 eV (1%) in six, and a self-consistent density by as much in five. The fine mesh's own correction can be 0.2 eV (about 10%), so the path that the coarse one chose may not be quite the lowest. The cell's size wasn't tested. Relaxation volumes come from the coarse mesh, and were up to 12% off for five interstitials, and probably about 20% for copper's vacancy, though one doubtful test gave 50%. A hop that seemed to lie well under the highest had only one single point, which can miss its top.", "host": {"name": "Re", "structure": "hexagonal close-packed", "space_group": "P6_3/mmc (194)", "r²SCAN lattice constants, Å": [2.765, 2.765, 4.474], "r²SCAN bulk modulus, under a uniform stretch with no relaxation, GPa": 389, "supercell": "96 sites, about 11 Å or more from their images"}, "traps": "In r²SCAN, a vacancy binds this guest by 0.41 eV. Such traps lower the effective diffusivity, but not the steady permeation by interstitials.", "values": {"migration barrier along [0 0 1], eV": {"static": {"r²SCAN": 0.45, "r²SCAN+rVV10": 0.47, "PBEsol": 0.53, "RPBE": 0.44}, "with zero-point energies": {"r²SCAN": 0.54, "r²SCAN+rVV10": 0.55, "PBEsol": 0.61, "RPBE": 0.52}}, "migration barrier in all three dimensions, eV": {"static": {"r²SCAN": 0.72, "r²SCAN+rVV10": 0.74, "PBEsol": 0.79, "RPBE": 0.69}, "with zero-point energies": {"r²SCAN": 0.79, "r²SCAN+rVV10": 0.81, "PBEsol": 0.86, "RPBE": 0.76}}, "agreement": "r²SCAN, r²SCAN+rVV10, PBEsol and RPBE put the lowest static barrier from 0.44 to 0.53 eV, a spread of 20% of r²SCAN's value.", "diffusivity in the fastest direction": {"direction, in r²SCAN at 400 °C": "along [0 0 1]", "log₁₀ D, with D in m²/s": {"100 °C": {"r²SCAN": -13.7, "r²SCAN+rVV10": -13.9, "PBEsol": -14.7, "RPBE": -13.5}, "400 °C": {"r²SCAN": -10.4, "r²SCAN+rVV10": -10.5, "PBEsol": -10.9, "RPBE": -10.2}, "800 °C": {"r²SCAN": -8.9, "r²SCAN+rVV10": -9.0, "PBEsol": -9.2, "RPBE": -8.8}}, "activation energy at 400 °C, eV": {"r²SCAN": 0.54, "r²SCAN+rVV10": 0.56, "PBEsol": 0.61, "RPBE": 0.53}, "log₁₀ D₀ at 400 °C, with D₀ in m²/s": {"r²SCAN": -6.3, "r²SCAN+rVV10": -6.3, "PBEsol": -6.3, "RPBE": -6.3}}, "diffusivity in the slowest direction": {"direction, in r²SCAN at 400 °C": "within the (0 0 1) plane", "log₁₀ D, with D in m²/s": {"100 °C": {"r²SCAN": -16.9, "r²SCAN+rVV10": -17.2, "PBEsol": -17.9, "RPBE": -16.5}, "400 °C": {"r²SCAN": -12.1, "r²SCAN+rVV10": -12.3, "PBEsol": -12.6, "RPBE": -11.8}, "800 °C": {"r²SCAN": -9.9, "r²SCAN+rVV10": -10.0, "PBEsol": -10.2, "RPBE": -9.7}}, "activation energy at 400 °C, eV": {"r²SCAN": 0.79, "r²SCAN+rVV10": 0.82, "PBEsol": 0.87, "RPBE": 0.76}, "log₁₀ D₀ at 400 °C, with D₀ in m²/s": {"r²SCAN": -6.1, "r²SCAN+rVV10": -6.1, "PBEsol": -6.1, "RPBE": -6.1}}, "r²SCAN's diffusivity of deuterium over that of H": {"100 °C": 1.77, "400 °C": 1.06, "800 °C": 0.85}, "log₁₀ of the permeability in the fastest direction, in atoms m⁻¹ s⁻¹": {"under H₂": {"100 °C": {"r²SCAN": 10.4, "r²SCAN+rVV10": 10.7, "PBEsol": 11.6, "RPBE": 8.2}, "400 °C": {"r²SCAN": 14.3, "r²SCAN+rVV10": 14.5, "PBEsol": 15.0, "RPBE": 13.1}, "800 °C": {"r²SCAN": 16.1, "r²SCAN+rVV10": 16.2, "PBEsol": 16.5, "RPBE": 15.4}}}}, "the lowest form, in r²SCAN": {"form": "The guest lies 1.95 Å from the nearest site, which is one of Re.", "guest's nearest atoms' distances, Å": {"Re": [1.99, 1.99, 1.99, 1.99, 1.99, 1.99]}, "guest's Bader charge, e": -0.32, "guest's Bader volume, Å³": 2.7, "quanta of the guest's vibrations, meV": [91, 120, 120], "relaxation volume, Å³": 1.8, "strain energy of the fixed cell, eV": 0.0, "atoms around the guest (x y z from it, Å)": "Re 0.00 1.63 -1.15; Re -1.41 -0.81 -1.15; Re 1.41 -0.81 -1.15; Re -1.41 0.81 1.15; Re 1.41 0.81 1.15; Re 0.00 -1.63 1.15; Re -2.77 1.60 -1.12; Re 2.77 1.60 -1.12; Re 0.00 -3.19 -1.12; Re 0.00 3.19 1.12; Re 2.77 -1.60 1.12; Re -2.77 -1.60 1.12"}, "the highest saddle for travel along [0 0 1], in r²SCAN": {"on a hop in which": "the guest moves 2.24 Å", "form": "The guest lies 1.6 Å from the nearest site, which is one of Re.", "guest's nearest atoms' distances, Å": {"Re": [1.71, 1.71, 1.71]}, "guest's Bader charge, e": -0.36, "guest's Bader volume, Å³": 2.7, "quanta of the guest's vibrations across the path, meV": [247, 247], "relaxation volume, Å³": 2.8, "strain energy of the fixed cell, eV": 0.01, "atoms around the guest (x y z from it, Å)": "Re 0.00 1.71 0.00; Re -1.48 -0.86 0.00; Re 1.48 -0.86 0.00; Re -1.39 0.80 2.23; Re 1.39 0.80 2.23; Re 0.00 -1.60 2.23; Re -1.39 0.80 -2.23; Re 1.39 0.80 -2.23; Re 0.00 -1.60 -2.23; Re -2.76 1.59 0.00; Re 2.76 1.59 0.00; Re 0.00 -3.19 0.00"}, "the highest saddle for travel in all three dimensions, in r²SCAN": {"on a hop in which": "the guest moves 1.68 Å", "form": "The guest lies 1.58 Å from the nearest site, which is one of Re.", "guest's nearest atoms' distances, Å": {"Re": [1.72, 1.72, 1.72]}, "guest's Bader charge, e": -0.38, "guest's Bader volume, Å³": 2.8, "quanta of the guest's vibrations across the path, meV": [232, 240], "relaxation volume, Å³": 3.2, "strain energy of the fixed cell, eV": 0.01, "atoms around the guest (x y z from it, Å)": "Re 0.95 -1.16 0.84; Re -0.53 1.40 0.84; Re -0.52 -0.30 -1.62; Re -1.90 -1.10 0.77; Re 2.27 -0.29 -1.49; Re 0.88 2.11 -1.49; Re 2.27 1.31 0.77; Re -0.50 -0.29 2.98; Re -1.89 2.11 -1.48; Re 0.88 -2.69 -1.48"}, "path": {"about": "These hops can be repeated without end, with any steps between forms that differ by under 0.35 Å, which are taken to have no barrier and aren't listed. Energies here are r²SCAN's with the quicker settings, which can be 0.1 eV or more off, over form A, which is the lowest. A form with no energy wasn't fully relaxed in DFT, and its shape may be a learned potential's.", "forms": {"A": {"energy, eV": 0.0, "form": "The guest lies 1.95 Å from the nearest site, which is one of Re.", "guest's nearest atoms' distances, Å": {"Re": [1.99, 1.99, 1.99, 1.99, 1.99, 1.99]}}}, "hops": [{"from": "A", "to": "A", "in which": "the guest moves 2.24 Å", "top, eV": 0.45}]}, "run_times": ["a perfect crystal, relaxed in r²SCAN in VASP, 3 runs (2 atoms): 370 to 616 s each on 32 vCPUs (AMD EPYC).", "a perfect crystal, relaxed in PBEsol in VASP, 2 runs (2 atoms): 94 to 211 s each on 32 vCPUs (AMD EPYC, Intel Xeon).", "a perfect crystal, relaxed in RPBE in VASP, 2 runs (2 atoms): 119 to 261 s each on 32 vCPUs (AMD EPYC).", "a perfect crystal, relaxed in r²SCAN+rVV10 in VASP, 2 runs (2 atoms): 210 to 785 s each on 32 vCPUs (AMD EPYC).", "a reference gas, relaxed in r²SCAN in VASP, with its vibrations (2 atoms): 197 s on 16 vCPUs (AMD EPYC).", "a reference gas, relaxed in PBEsol in VASP, with its vibrations (2 atoms): 195 s on 16 vCPUs (AMD EPYC).", "a reference gas, relaxed in RPBE in VASP, with its vibrations (2 atoms): 90 s on 16 vCPUs (AMD EPYC).", "a reference gas, relaxed in r²SCAN+rVV10 in VASP, with its vibrations (2 atoms): 550 s on 16 vCPUs (AMD EPYC).", "single points in r²SCAN and r²SCAN+rVV10 in VASP, with Bader charges by critic2, and r²SCAN's levels on the fine mesh, 4 runs (96 to 97 atoms): 6,155 to 12,842 s each on 32 vCPUs (AMD EPYC).", "a PBEsol single point in VASP, on the coarse mesh, 4 runs (96 to 97 atoms): 863 to 1,039 s each on 16 vCPUs (AMD EPYC).", "a RPBE single point in VASP, on the coarse mesh, 4 runs (96 to 97 atoms): 931 to 1,778 s each on 16 vCPUs (AMD EPYC, Intel Xeon).", "a search for forms and paths with the learned potential PET-OMat-S 1.0, which only proposes structures (97 atoms): 240 s on 8 vCPUs (Intel Xeon).", "a search for forms and paths with the learned potential PET-MAD-S 1.6, which only proposes structures (97 atoms): 352 s on 8 vCPUs (Intel Xeon).", "the choice of the next runs, with any further paths from the learned potential PET-OMat-S 1.0, 3 runs: 2 to 3 s each on 4 vCPUs (AMD EPYC).", "a r²SCAN single point in VASP, to screen a proposed structure, 7 runs (97 atoms): 790 to 3,528 s each on 16 vCPUs (AMD EPYC, Intel Xeon).", "a r²SCAN relaxation in VASP, with the guest's force constants (97 atoms): 3,110 s on 32 vCPUs (AMD EPYC).", "a r²SCAN search for a saddle in VASP, with the guest's force constants and a descent to its ends, 2 runs (97 atoms): 4,538 to 5,721 s each on 32 vCPUs (AMD EPYC, Intel Xeon).", "PBEsol single points in VASP, with and without spin, 2 runs (97 atoms): 2,550 to 2,714 s each on 16 vCPUs (AMD EPYC)."]}